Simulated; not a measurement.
{"material": "Pnma Ca₂SiO₄(100) on P6₃mc CdSe(11-20)", "family": "junctions of semiconductors and insulators", "design": {"substrate": "CdSe", "film": "Ca2SiO4", "fit": 1}, "method": "One abrupt interface between two stoichiometric slabs in vacuum, at 0 K, with the film strained to the substrate. Indices are on the axes of each space group's standard setting. Each crystal was relaxed beforehand in r²SCAN+rVV10 in VASP. The learned potential PET-MAD ranked its faces and endings, and with D3 chose the arrangement, and but for magnetic metals and some other magnets set the film's thinning and inner displacements and each slab's far face, which DFT holds as they are. r²SCAN+rVV10 in our DFT code (PAW, 480 eV, dipole correction) relaxed up to 6 Å on each side of the interface, and the same atoms of each slab alone, for up to three pairs of endings. The values are those of the pair with the highest work of separation less the cost of its two cuts, which is the potential's less what the bare slabs gain in DFT. Band edges are those of the unstrained bulk crystals in HSE06, plus any spin–orbit shift from r²SCAN in VASP, lined up by the atoms' potentials in each slab's middle, and followed to the interface along any field there.", "check_against_measurements": {"summary": "The valence offsets were compared with published measurements on 103 pairs, whatever face was measured, and the conduction offsets on 40, many of them derived from measured gaps. They were 0.91 and 0.93 eV off (root mean square). Half of the valence offsets were within 0.38 eV, but 19 missed by over 1 eV, and the worst by 3.9 eV. Sorted afterwards, those with a face that is said to be made neutral by a partly filled plane, or with a warning of a field, did no better than predicting no change, and those with a gap of over 6 eV were about 1.2 eV off. The work and the dipole are unchecked. About a fifth of the library was added after this comparison: most of its magnets, ordered alloys and semimetals, every crystal of over 24 atoms, and those with Pr, Nd or a noble gas.", "properties": {"valence offset": {"bar": "missed, with a mean error in a change of 0.92 eV, against a bar of 0.35 and 1.76 for predicting no change", "least_change_taken_as_resolved": "0.95 eV"}, "conduction offset": {"bar": "missed, with a mean error in a change of 0.70 eV, against a bar of 0.35 and 1.42 for predicting no change", "least_change_taken_as_resolved": "0.95 eV"}}}, "warnings": ["Only those faces of Ca₂SiO₄ that have small cells were tried, so it may have one of lower energy.", "Nothing tests how far the two crystals would react in time, or whether this interface could be grown. Other faces, endings or oxygen contents can give very different values."], "caution": "Some of these results are doubtful; see the notes after them.", "substrate": {"formula": "CdSe", "space_group": "P6_3mc", "lattice_lengths_A": [4.328, 4.328, 7.049], "face": "(11-20)", "cells_in_the_ending": 1, "outer_planes_before_relaxing": "Cd₂Se₂, Cd₂Se₂ at 2.2 Å", "on_the_relaxed_bare_face": "each element's outermost atom lies at a depth of 0.0 Å for Se and 0.7 Å for Cd", "hse06_gap_eV": 1.46, "r2scan_rvv10_gap_without_spin_orbit_coupling_eV": 1.08, "spin_orbit_coupling_included": true, "bare_ionisation_energy_eV": 6.15, "bare_electron_affinity_eV": 4.69}, "film": {"formula": "Ca2SiO4", "space_group": "Pnma", "lattice_lengths_A": [11.174, 6.745, 5.072], "face": "(100)", "cells_in_the_ending": 1, "outer_planes_before_relaxing": "Ca, O₂ at 0.6 Å, SiO at 1.4 Å, O at 2.0 Å", "on_the_relaxed_bare_face": "each element's outermost atom lies at a depth of 0.0 Å for Ca, 0.2 Å for O and 0.9 Å for Si", "note": "The lattice lengths are the unstrained crystal's, and the bare levels the strained film's.", "hse06_gap_eV": 5.93, "r2scan_rvv10_gap_without_spin_orbit_coupling_eV": 4.7, "spin_orbit_coupling_included": false, "bare_ionisation_energy_eV": 6.04, "bare_electron_affinity_eV": 0.11}, "fit": "3 cells of Ca₂SiO₄(100) on 2 of CdSe(11-20), with [010] along [0001], in 105.7 Å² and 256 atoms; the film is strained by +4.5% and −1.5% in the plane and −1.4% along its normal", "values": {"valence_offset_eV": -1.46, "conduction_offset_eV": 3.01, "work_of_separation_J_per_m2": 0.53, "shortest_distance_across_A": 2.32, "interface_dipole_eV": -1.57, "alignment": "straddling (type I), with the lower conduction edge in CdSe and the higher valence edge in CdSe"}, "standard_errors": {}, "definitions": {"valence_offset_eV": "The film's valence edge less the substrate's.", "conduction_offset_eV": "The film's conduction edge less the substrate's.", "work_of_separation_J_per_m2": "The energy to part the interface into two relaxed slabs, with the film still strained.", "shortest_distance_across_A": "The shortest distance between an atom of the substrate and one of the film.", "interface_dipole_eV": "How far joining raises the film's levels against the substrate's, from where a common vacuum level puts them."}, "search": ["the learned potential PET-MAD, with D3's dispersion, relaxed 32 placings, and has a work of separation of 0.56 J/m² for this one", "CdSe ends, before relaxing and in one cell of its face, in Cd₂Se₂, Cd₂Se₂ at 2.2 Å", "Ca₂SiO₄ ends, before relaxing and in one cell of its face, in Ca, O₂ at 0.6 Å, SiO at 1.4 Å, O at 2.0 Å"], "other_endings": [], "bonding": "shortest distance across 2.32 Å (O–Cd, the film's atom first); contacts within 1.17 times their covalent radii and 0.7 Å of both atoms' shortest: O–Cd 2.8 per nm² at 2.32–2.40 Å, Si–Cd 0.9 per nm² at 2.98 Å, Ca–Se 3.8 per nm² at 2.99–3.17 Å, Ca–Cd 1.9 per nm² at 3.52–3.59 Å", "structure": {"cell_A": [[7.049, 0.0, 0.0], [0.0, 14.994, 0.0], [0.0, 0.0, 57.6]], "symbols": "Cd Cd Se Se Cd Cd Se Se Cd Cd Se Se Cd Cd Se Se Cd Cd Se Se Cd Cd Se Se Cd Cd Se Se Cd Cd Se Se Cd Cd Se Se Cd Cd Se Se Cd Cd Se Se Cd Cd Se Se Cd Cd Se Se Cd Cd Se Se Cd Cd Se Se Cd Cd Se Se Cd Cd Se Se Cd Cd Se Se Cd Cd Se Se Cd Cd Se Se Cd Cd Se Se Cd Cd Se Se Ca O O Si O O Ca Ca O O Si O O Ca Ca O O Si O O Ca Ca O O Si O O Ca Ca O O Si O O Ca Ca O O Si O O Ca Ca O O Si O O Ca Ca O O Si O O Ca Ca O O Si O O Ca Ca O O Si O O Ca Ca O O Si O O Ca Ca O O Si O O Ca Ca O O Si O O Ca Ca O O Si O O Ca Ca O O Si O O Ca Ca O O Si O O Ca Ca O O Si O O Ca Ca O O Si O O Ca Ca O O Si O O Ca Ca O O Si O O Ca Ca O O Si O O Ca Ca O O Si O O Ca Ca O O Si O O Ca Ca O O Si O O Ca", "substrate_atoms": 88, "positions_from_the_learned_potential_A": [[6.67, 4.56, 7.27], [3.14, 2.93, 7.27], [4.26, 5.13, 6.58], [0.74, 2.36, 6.58], [7.03, 1.24, 8.82], [3.5, 6.25, 8.82], [4.35, 1.27, 8.91], [0.82, 6.22, 8.91], [7.02, 4.98, 11.09], [3.49, 2.51, 11.09], [4.36, 5.01, 11.03], [0.84, 2.48, 11.03], [7.05, 1.25, 13.21], [3.52, 6.25, 13.21], [4.39, 1.25, 13.21], [0.87, 6.25, 13.21], [7.05, 5.0, 15.38], [3.52, 2.5, 15.38], [4.39, 5.0, 15.38], [0.87, 2.5, 15.38], [7.05, 1.25, 17.54], [3.52, 6.25, 17.54], [4.39, 1.25, 17.54], [0.87, 6.25, 17.54], [7.05, 5.0, 19.7], [3.52, 2.5, 19.7], [4.39, 5.0, 19.7], [0.87, 2.5, 19.7], [7.05, 1.25, 21.87], [3.52, 6.25, 21.87], [4.39, 1.25, 21.87], [0.87, 6.25, 21.87], [6.99, 4.91, 23.9], [3.56, 2.33, 24.17], [4.33, 4.9, 23.99], [0.88, 2.44, 24.06], [6.92, 1.1, 26.12], [3.39, 6.31, 26.02], [4.33, 1.36, 26.48], [0.72, 6.14, 26.11], [6.37, 4.28, 27.31], [2.59, 3.49, 29.56], [4.19, 5.21, 28.25], [0.48, 2.33, 28.5], [6.67, 12.06, 7.27], [3.14, 10.42, 7.27], [4.26, 12.63, 6.58], [0.74, 9.86, 6.58], [7.03, 8.74, 8.82], [3.5, 13.75, 8.82], [4.35, 8.77, 8.91], [0.82, 13.71, 8.91], [7.02, 12.48, 11.09], [3.49, 10.01, 11.09], [4.36, 12.51, 11.03], [0.84, 9.98, 11.03], [7.05, 8.75, 13.21], [3.52, 13.74, 13.21], [4.39, 8.75, 13.21], [0.87, 13.74, 13.21], [7.05, 12.5, 15.38], [3.52, 10.0, 15.38], [4.39, 12.5, 15.38], [0.87, 10.0, 15.38], [7.05, 8.75, 17.54], [3.52, 13.74, 17.54], [4.39, 8.75, 17.54], [0.87, 13.74, 17.54], [7.05, 12.5, 19.7], [3.52, 10.0, 19.7], [4.39, 12.5, 19.7], [0.87, 10.0, 19.7], [7.05, 8.75, 21.87], [3.52, 13.74, 21.87], [4.39, 8.75, 21.87], [0.87, 13.74, 21.87], [7.04, 12.45, 23.95], [3.53, 9.99, 24.07], [4.4, 12.5, 24.07], [0.86, 9.96, 24.02], [6.82, 8.6, 26.02], [3.76, 13.8, 26.32], [4.2, 8.82, 26.35], [1.06, 13.74, 26.03], [6.91, 11.99, 27.44], [3.25, 10.2, 28.56], [4.61, 12.53, 28.53], [0.69, 9.7, 28.22], [2.54, 12.86, 51.02], [4.66, 12.35, 50.8], [0.4, 12.35, 50.8], [6.06, 12.87, 50.11], [6.06, 14.46, 49.81], [2.53, 14.42, 49.54], [0.69, 10.74, 49.07], [4.38, 10.74, 49.07], [6.06, 12.14, 48.6], [2.53, 12.08, 48.25], [2.53, 13.69, 48.03], [3.85, 14.29, 47.27], [1.22, 14.29, 47.27], [6.06, 13.41, 46.75], [2.54, 10.92, 46.06], [4.73, 11.83, 45.46], [0.34, 11.84, 45.45], [6.06, 11.21, 44.71], [6.05, 14.58, 44.63], [2.53, 14.79, 44.09], [0.77, 13.33, 43.65], [4.3, 13.33, 43.64], [6.06, 11.88, 43.2], [2.54, 12.09, 42.65], [2.53, 0.47, 42.58], [3.86, 14.84, 41.83], [1.21, 14.82, 41.83], [6.05, 0.75, 41.23], [2.53, 13.25, 40.55], [4.73, 12.32, 39.95], [0.33, 12.34, 39.95], [6.06, 12.96, 39.2], [6.07, 14.58, 39.13], [2.54, 14.38, 38.58], [0.77, 10.83, 38.14], [4.3, 10.83, 38.13], [6.05, 12.29, 37.69], [2.52, 12.08, 37.14], [2.53, 13.71, 37.07], [3.86, 14.34, 36.33], [1.21, 14.33, 36.32], [6.07, 13.41, 35.72], [2.57, 10.96, 35.01], [4.75, 11.86, 34.51], [0.34, 11.82, 34.47], [6.05, 11.23, 33.73], [6.07, 14.55, 33.66], [2.53, 14.93, 33.03], [0.84, 13.34, 32.66], [4.26, 13.4, 32.65], [6.03, 11.96, 32.23], [2.59, 12.05, 32.08], [2.52, 0.47, 31.45], [3.94, 14.92, 30.86], [1.1, 14.87, 30.87], [6.05, 0.53, 30.36], [2.54, 2.87, 51.02], [4.66, 2.35, 50.8], [0.4, 2.35, 50.8], [6.06, 2.88, 50.11], [6.06, 4.46, 49.81], [2.53, 4.42, 49.54], [0.69, 0.74, 49.07], [4.38, 0.74, 49.07], [6.06, 2.14, 48.6], [2.53, 2.08, 48.25], [2.53, 3.69, 48.03], [3.85, 4.29, 47.27], [1.22, 4.3, 47.27], [6.06, 3.41, 46.75], [2.54, 0.92, 46.06], [4.73, 1.83, 45.46], [0.34, 1.85, 45.45], [6.06, 1.21, 44.71], [6.05, 4.59, 44.63], [2.53, 4.79, 44.09], [0.77, 3.34, 43.65], [4.3, 3.34, 43.64], [6.06, 1.88, 43.2], [2.54, 2.09, 42.65], [2.53, 5.46, 42.58], [3.86, 4.84, 41.83], [1.21, 4.83, 41.83], [6.05, 5.75, 41.23], [2.53, 3.25, 40.55], [4.73, 2.33, 39.95], [0.33, 2.34, 39.95], [6.06, 2.96, 39.2], [6.07, 4.59, 39.13], [2.54, 4.38, 38.58], [0.77, 0.84, 38.14], [4.3, 0.84, 38.13], [6.05, 2.29, 37.69], [2.52, 2.09, 37.14], [2.53, 3.71, 37.07], [3.86, 4.34, 36.33], [1.21, 4.33, 36.32], [6.07, 3.42, 35.72], [2.52, 0.9, 35.06], [4.75, 1.79, 34.52], [0.33, 1.81, 34.47], [6.05, 1.16, 33.75], [6.06, 4.55, 33.5], [2.44, 4.52, 33.27], [0.78, 3.16, 32.62], [4.21, 3.18, 32.76], [6.01, 1.82, 32.22], [2.53, 2.12, 31.45], [2.51, 5.38, 31.87], [3.9, 4.82, 31.19], [1.21, 4.87, 30.97], [6.02, 5.4, 30.61], [2.54, 7.87, 51.02], [4.66, 7.35, 50.8], [0.4, 7.35, 50.8], [6.06, 7.88, 50.11], [6.06, 9.46, 49.81], [2.53, 9.42, 49.54], [0.69, 5.74, 49.07], [4.38, 5.74, 49.07], [6.06, 7.14, 48.6], [2.53, 7.08, 48.25], [2.53, 8.69, 48.03], [3.85, 9.29, 47.27], [1.22, 9.29, 47.27], [6.06, 8.41, 46.75], [2.54, 5.92, 46.06], [4.73, 6.83, 45.46], [0.34, 6.84, 45.45], [6.06, 6.21, 44.71], [6.05, 9.58, 44.63], [2.53, 9.79, 44.09], [0.77, 8.34, 43.65], [4.3, 8.34, 43.64], [6.06, 6.88, 43.2], [2.54, 7.09, 42.65], [2.53, 10.46, 42.58], [3.86, 9.84, 41.83], [1.21, 9.83, 41.83], [6.05, 10.75, 41.23], [2.53, 8.25, 40.55], [4.73, 7.33, 39.95], [0.33, 7.34, 39.95], [6.06, 7.96, 39.2], [6.07, 9.58, 39.13], [2.54, 9.38, 38.58], [0.77, 5.83, 38.14], [4.3, 5.83, 38.13], [6.05, 7.29, 37.69], [2.52, 7.08, 37.14], [2.53, 8.71, 37.07], [3.86, 9.34, 36.33], [1.21, 9.33, 36.32], [6.07, 8.42, 35.72], [2.52, 5.94, 35.03], [4.74, 6.78, 34.45], [0.31, 6.78, 34.5], [6.07, 6.17, 33.71], [6.02, 9.61, 33.59], [2.65, 9.66, 33.18], [0.82, 8.34, 32.76], [4.28, 8.26, 32.67], [6.1, 6.89, 32.19], [2.51, 6.94, 32.21], [2.51, 10.48, 31.75], [3.79, 9.92, 30.81], [1.07, 10.01, 31.18], [6.07, 10.6, 30.53]], "relaxed_positions_A": [[6.67, 4.56, 7.27], [3.14, 2.93, 7.27], [4.26, 5.13, 6.58], [0.74, 2.36, 6.58], [7.03, 1.24, 8.82], [3.5, 6.25, 8.82], [4.35, 1.27, 8.91], [0.82, 6.22, 8.91], [7.02, 4.98, 11.09], [3.49, 2.51, 11.09], [4.36, 5.01, 11.03], [0.84, 2.48, 11.03], [7.05, 1.25, 13.21], [3.52, 6.25, 13.21], [4.39, 1.25, 13.21], [0.87, 6.25, 13.21], [7.05, 5.0, 15.38], [3.52, 2.5, 15.38], [4.39, 5.0, 15.38], [0.87, 2.5, 15.38], [7.05, 1.25, 17.54], [3.52, 6.25, 17.54], [4.39, 1.25, 17.54], [0.87, 6.25, 17.54], [7.05, 5.0, 19.7], [3.52, 2.5, 19.7], [4.39, 5.0, 19.7], [0.87, 2.5, 19.7], [7.05, 1.25, 21.87], [3.52, 6.25, 21.87], [4.39, 1.25, 21.87], [0.87, 6.25, 21.87], [6.99, 4.91, 23.9], [3.56, 2.33, 24.16], [4.34, 4.91, 23.99], [0.87, 2.43, 24.06], [6.93, 1.1, 26.14], [3.38, 6.3, 26.03], [4.33, 1.34, 26.47], [0.73, 6.14, 26.11], [6.38, 4.23, 27.26], [2.61, 3.49, 29.58], [4.21, 5.16, 28.24], [0.49, 2.32, 28.5], [6.67, 12.06, 7.27], [3.14, 10.42, 7.27], [4.26, 12.63, 6.58], [0.74, 9.86, 6.58], [7.03, 8.74, 8.82], [3.5, 13.75, 8.82], [4.35, 8.77, 8.91], [0.82, 13.71, 8.91], [7.02, 12.48, 11.09], [3.49, 10.01, 11.09], [4.36, 12.51, 11.03], [0.84, 9.98, 11.03], [7.05, 8.75, 13.21], [3.52, 13.74, 13.21], [4.39, 8.75, 13.21], [0.87, 13.74, 13.21], [7.05, 12.5, 15.38], [3.52, 10.0, 15.38], [4.39, 12.5, 15.38], [0.87, 10.0, 15.38], [7.05, 8.75, 17.54], [3.52, 13.74, 17.54], [4.39, 8.75, 17.54], [0.87, 13.74, 17.54], [7.05, 12.5, 19.7], [3.52, 10.0, 19.7], [4.39, 12.5, 19.7], [0.87, 10.0, 19.7], [7.05, 8.75, 21.87], [3.52, 13.74, 21.87], [4.39, 8.75, 21.87], [0.87, 13.74, 21.87], [7.03, 12.45, 23.95], [3.53, 9.99, 24.08], [4.4, 12.5, 24.07], [0.85, 9.96, 24.02], [6.81, 8.59, 26.01], [3.74, 13.79, 26.33], [4.2, 8.81, 26.35], [1.04, 13.73, 26.05], [6.85, 11.97, 27.42], [3.22, 10.18, 28.59], [4.58, 12.51, 28.54], [0.68, 9.69, 28.22], [2.54, 12.87, 51.04], [4.67, 12.35, 50.81], [0.41, 12.35, 50.81], [6.06, 12.88, 50.12], [6.07, 14.46, 49.83], [2.54, 14.42, 49.56], [0.7, 10.74, 49.08], [4.38, 10.74, 49.08], [6.06, 12.14, 48.62], [2.54, 12.08, 48.26], [2.54, 13.69, 48.05], [3.85, 14.29, 47.29], [1.23, 14.29, 47.28], [6.06, 13.41, 46.77], [2.55, 10.92, 46.07], [4.74, 11.83, 45.47], [0.34, 11.84, 45.47], [6.06, 11.21, 44.73], [6.05, 14.58, 44.65], [2.53, 14.79, 44.11], [0.78, 13.34, 43.66], [4.3, 13.34, 43.66], [6.07, 11.88, 43.21], [2.55, 12.09, 42.67], [2.54, 0.47, 42.6], [3.86, 14.84, 41.85], [1.21, 14.83, 41.85], [6.06, 0.76, 41.25], [2.53, 13.25, 40.57], [4.74, 12.32, 39.96], [0.34, 12.34, 39.96], [6.06, 12.96, 39.22], [6.07, 14.58, 39.14], [2.54, 14.38, 38.6], [0.78, 10.83, 38.15], [4.3, 10.83, 38.15], [6.06, 12.29, 37.71], [2.53, 12.08, 37.16], [2.54, 13.71, 37.09], [3.87, 14.34, 36.34], [1.21, 14.33, 36.34], [6.07, 13.42, 35.74], [2.57, 10.96, 35.04], [4.75, 11.86, 34.51], [0.35, 11.82, 34.47], [6.05, 11.24, 33.73], [6.08, 14.55, 33.67], [2.54, 14.93, 33.04], [0.84, 13.36, 32.68], [4.27, 13.41, 32.66], [6.04, 11.97, 32.23], [2.59, 12.06, 32.09], [2.53, 0.47, 31.46], [3.95, 14.93, 30.86], [1.11, 14.88, 30.89], [6.06, 0.53, 30.38], [2.54, 2.87, 51.04], [4.67, 2.35, 50.81], [0.41, 2.35, 50.81], [6.06, 2.88, 50.12], [6.07, 4.46, 49.83], [2.54, 4.42, 49.56], [0.7, 0.75, 49.08], [4.38, 0.74, 49.08], [6.06, 2.14, 48.62], [2.54, 2.08, 48.26], [2.54, 3.69, 48.05], [3.85, 4.29, 47.29], [1.23, 4.3, 47.28], [6.06, 3.41, 46.77], [2.55, 0.92, 46.07], [4.74, 1.83, 45.47], [0.34, 1.85, 45.47], [6.06, 1.21, 44.73], [6.05, 4.59, 44.65], [2.53, 4.79, 44.11], [0.78, 3.34, 43.66], [4.3, 3.34, 43.66], [6.07, 1.88, 43.21], [2.55, 2.09, 42.67], [2.54, 5.46, 42.6], [3.86, 4.84, 41.85], [1.21, 4.83, 41.85], [6.06, 5.75, 41.25], [2.53, 3.26, 40.57], [4.74, 2.33, 39.96], [0.34, 2.34, 39.96], [6.06, 2.96, 39.22], [6.07, 4.59, 39.14], [2.54, 4.38, 38.6], [0.78, 0.84, 38.15], [4.3, 0.84, 38.15], [6.06, 2.29, 37.71], [2.53, 2.09, 37.16], [2.54, 3.71, 37.09], [3.87, 4.34, 36.34], [1.21, 4.33, 36.34], [6.07, 3.42, 35.74], [2.53, 0.9, 35.08], [4.76, 1.79, 34.53], [0.34, 1.82, 34.47], [6.06, 1.17, 33.75], [6.07, 4.56, 33.51], [2.44, 4.53, 33.28], [0.78, 3.17, 32.63], [4.22, 3.2, 32.78], [6.01, 1.82, 32.22], [2.55, 2.13, 31.46], [2.52, 5.39, 31.87], [3.91, 4.84, 31.2], [1.23, 4.87, 30.97], [6.04, 5.41, 30.63], [2.54, 7.87, 51.04], [4.67, 7.35, 50.81], [0.41, 7.35, 50.81], [6.06, 7.88, 50.12], [6.07, 9.46, 49.83], [2.54, 9.42, 49.56], [0.7, 5.74, 49.08], [4.38, 5.74, 49.08], [6.06, 7.14, 48.62], [2.54, 7.08, 48.26], [2.54, 8.69, 48.05], [3.85, 9.29, 47.29], [1.23, 9.29, 47.28], [6.06, 8.41, 46.77], [2.55, 5.92, 46.07], [4.74, 6.83, 45.47], [0.34, 6.85, 45.47], [6.06, 6.21, 44.73], [6.05, 9.59, 44.65], [2.53, 9.79, 44.11], [0.78, 8.34, 43.66], [4.3, 8.34, 43.66], [6.07, 6.88, 43.21], [2.55, 7.09, 42.67], [2.54, 10.46, 42.6], [3.86, 9.84, 41.85], [1.21, 9.83, 41.85], [6.06, 10.75, 41.25], [2.53, 8.25, 40.57], [4.74, 7.33, 39.96], [0.34, 7.34, 39.96], [6.06, 7.96, 39.22], [6.07, 9.59, 39.14], [2.54, 9.38, 38.6], [0.78, 5.84, 38.15], [4.3, 5.83, 38.15], [6.06, 7.29, 37.71], [2.53, 7.09, 37.16], [2.54, 8.71, 37.09], [3.87, 9.34, 36.34], [1.21, 9.33, 36.34], [6.07, 8.42, 35.74], [2.52, 5.94, 35.05], [4.74, 6.78, 34.45], [0.31, 6.79, 34.51], [6.07, 6.18, 33.71], [6.02, 9.62, 33.58], [2.65, 9.67, 33.19], [0.83, 8.35, 32.78], [4.28, 8.26, 32.67], [6.11, 6.91, 32.2], [2.51, 6.95, 32.21], [2.52, 10.49, 31.76], [3.79, 9.93, 30.82], [1.07, 10.01, 31.19], [6.06, 10.59, 30.56]], "largest_force_eV_per_A": 0.049}, "notes_on_the_results": {"warnings": ["In the slab of Ca₂SiO₄, the elements' potentials have shifted from the bulk's by amounts that differ by 0.26 eV, and their mean places its edges.", "The joined cell has rearranged, moving an atom of Cd in CdSe by 1.8 Å, and another search could end elsewhere."]}, "run_times": ["structure search with the learned potential PET-MAD and D3 (256 atoms): 689 s on 16 vCPUs (AMD EPYC).", "r²SCAN+rVV10 potentials and edges of a bulk crystal in our DFT code, 2 runs (4 to 28 atoms): 6 to 15 s each on 16 vCPUs (AMD EPYC).", "HSE06 band edges of a bulk crystal in our DFT code (4 atoms): 26 s on 16 vCPUs (Intel Xeon).", "HSE06 band edges of a bulk crystal in our DFT code (28 atoms): 21 s on 60 vCPUs (AMD EPYC).", "r²SCAN+rVV10 relaxation of a slab in our DFT code, 3 runs (88 to 256 atoms): 46 to 2,190 s each on 16 vCPUs (AMD EPYC, Intel Xeon).", "r²SCAN+rVV10 single point of a slab in our DFT code (256 atoms): 476 s on 60 vCPUs (Intel Xeon).", "r²SCAN+rVV10 single point of a slab in our DFT code, 2 runs (88 to 168 atoms): 131 to 152 s each on 16 vCPUs (Intel Xeon)."]}